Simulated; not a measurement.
{"formula": "Cs3CeF7", "space_group": "Cm", "property": "orbital make-up of the electronic states", "method": {"name": "r²SCAN, with Löwdin's projections of the states", "program": "our DFT code", "known_error": "In our tests on 61 crystals, our DFT code and VASP agreed within 0.05 eV on a centre and 1 point on a share nine times in ten, but another choice of orbitals often changes a share by 10 to 60% of itself, and typically moves a centre by 0.1 eV, or by 0.3 for an early metal's d and 0.7 for a metal's p."}, "notes": ["Our DFT code projects the states on free atoms' orbitals, made orthogonal by Löwdin's method, and our own script averages over energy, so counts and shares are approximate.", "A shell's centre is the mean energy of the middle 80% of its filled states, over all its element's atoms, and its marks are the means around their 10% and 90% points. Its count includes its share of the bonds, so a formally empty shell has one too.", "What a shell has below the lowest energy that is counted, as in the 2s bands of N, O and F, is left out, so its count can be short.", "Energies are from the valence-band top, and states are counted down to −12 eV, or −17 for Cs 5p. A shell may have gaps between its marks, so its centre is a mean and needn't be a level. Weight in a distant band can pull a mark far out, and the centre too.", "The shares of the highest filled and the lowest empty state are means over any states that are degenerate with them. Those within 0.3 eV can differ, since a flatter band nearby can outweigh that state.", "The rest of the states lies in shells that aren't named, such as most elements' outer s, or in no orbital, as between the atoms. Most metals' empty p shells aren't projected on, so their neighbours' counts and shares take in part of that weight.", "The empty d shell of Cs isn't projected on, so the other atoms' shares take in part of that weight.", "The d shell of Ce is wide enough to take in part of the neighbours' states, so its weight in the filled states can be too high.", "These states are calculated without spin–orbit coupling, which would split Ce 4f and Cs 5p.", "The remaining notes are on the crystal's structure and ground state.", "The gap of a halide in r²SCAN is typically 25 to 35% too narrow, by our tests."], "values": {"filled_shells": {"Cs 5p": {"electrons_per_atom": 5.9, "centre_eV": -4.46, "lower_mark_eV": -4.7, "upper_mark_eV": -3.3}, "Ce 5d": {"electrons_per_atom": 1.2, "centre_eV": -1.67, "lower_mark_eV": -2.5, "upper_mark_eV": -1.3}, "Ce 4f": {"electrons_per_atom": 0.8, "centre_eV": -0.72, "lower_mark_eV": -1.3, "upper_mark_eV": -0.2}, "F 2p": {"electrons_per_atom": 5.6, "centre_eV": -0.78, "lower_mark_eV": -1.9, "upper_mark_eV": -0.1}}, "shares_within_0.3_eV_of_the_valence_band_top_percent": {"F 2p": 94, "Ce 4f": 1, "the rest": 4}, "shares_within_0.3_eV_of_the_conduction_band_bottom_percent": {"Ce 4f": 95, "F 2p": 5, "the rest": 1}, "shares_of_the_highest_filled_state_percent": {"F 2p": 96, "the rest": 3}, "shares_of_the_lowest_empty_state_percent": {"Ce 4f": 96, "F 2p": 3, "the rest": 1}}, "structure": {"cell": {"a": 9.402, "b": 8.981, "c": 7.652, "beta": 124.15}, "sites": [["Cs", "2a", 0, 0, 0], ["Cs", "4b", 0.0014, 0.2617, 0.5033], ["Ce", "2a", 0.4557, 0, 0.9708], ["F", "2a", 0.1654, 0, 0.7668], ["F", "2a", 0.3701, 0, 0.19], ["F", "2a", 0.6251, 0, 0.8534], ["F", "4b", 0.1266, 0.3298, 0.2068], ["F", "4b", 0.3753, 0.2074, 0.7766]], "relaxed_in": "r²SCAN", "starting_structure": "a guess, made by putting other elements into another crystal's structure, and relaxing or resizing it with learned potentials"}, "ground_state": {"method": "r²SCAN", "program": "our DFT code", "energy_above_hull_meV_per_atom": 0, "magnetic_order": "none"}, "notes_on_the_results": {"notes": ["The highest energy at which Cs 5p holds most of the states is −4.16 eV, and the next band begins 2.20 eV above that."]}, "run_times": {"this_property": ["Our DFT code, r²SCAN single point with density of states (11 atoms, 100 k-points, 900-point k-mesh for the density of states): 65 s on 16 vCPUs (Intel Xeon)."]}}